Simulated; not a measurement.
{"formula": "Ac2O2(SO4)", "space_group": "C2/c", "property": "orbital make-up of the electronic states", "method": {"name": "r²SCAN, with Löwdin's projections of the states", "program": "our DFT code", "known_error": "In our tests on 61 crystals, our DFT code and VASP agreed within 0.05 eV on a centre and 1 point on a share nine times in ten, but another choice of orbitals often changes a share by 10 to 60% of itself, and typically moves a centre by 0.1 eV, or by 0.3 for an early metal's d and 0.7 for a metal's p."}, "notes": ["Our DFT code projects the states on free atoms' orbitals, made orthogonal by Löwdin's method, and our own script averages over energy, so counts and shares are approximate.", "A shell's centre is the mean energy of the middle 80% of its filled states, over all its element's atoms, and its marks are the means around their 10% and 90% points. Its count includes its share of the bonds, so a formally empty shell has one too.", "What a shell has below the lowest energy that is counted, as in the 2s bands of N, O and F, is left out, so its count can be short.", "Energies are from the valence-band top, and states are counted down to −12 eV. A shell may have gaps between its marks, so its centre is a mean and needn't be a level. Weight in a distant band can pull a mark far out, and the centre too.", "The shares of the highest filled and the lowest empty state are means over any states that are degenerate with them. Those within 0.3 eV can differ, since a flatter band nearby can outweigh that state.", "The d shell of Ac is wide enough to take in part of the neighbours' states, so its weight in the filled states can be too high.", "The f shell of Ac is empty in the free atom, so its count is mixed in from other states, and its weight in the filled states depends much on the projection.", "r²SCAN puts the empty f levels of Ac too low, so their share of the lowest empty states can be too high.", "The values leave out spin–orbit coupling.", "The remaining notes are on the crystal's structure and ground state.", "The gap in r²SCAN is typically 20 to 30% too narrow, by our tests."], "caution": "Some of these results are doubtful; see the notes after them.", "values": {"filled_shells": {"Ac 6d": {"electrons_per_atom": 1.1, "centre_eV": -2.07, "lower_mark_eV": -6.7, "upper_mark_eV": -0.6}, "Ac 5f": {"electrons_per_atom": 0.4, "centre_eV": -1.62, "lower_mark_eV": -6.6, "upper_mark_eV": -0.2}, "S 3p": {"electrons_per_atom": 1.2, "centre_eV": -6.93, "lower_mark_eV": -7.2, "upper_mark_eV": -5.7}, "O 2p": {"electrons_per_atom": 4.8, "centre_eV": -2.61, "lower_mark_eV": -6.8, "upper_mark_eV": -0.5}}, "shares_within_0.3_eV_of_the_valence_band_top_percent": {"O 2p": 86, "Ac 5f": 6, "Ac 6d": 3, "the rest": 5}, "shares_within_0.3_eV_of_the_conduction_band_bottom_percent": {"Ac 5f": 12, "Ac 6d": 9, "O 2p": 3, "the rest": 76}, "shares_of_the_highest_filled_state_percent": {"O 2p": 87, "Ac 5f": 6, "Ac 6d": 2, "the rest": 5}, "shares_of_the_lowest_empty_state_percent": {"Ac 5f": 10, "Ac 6d": 6, "O 2p": 1, "the rest": 82}}, "structure": {"cell": {"a": 14.993, "b": 4.381, "c": 8.618, "beta": 106.73}, "sites": [["Ac", "8f", 0.1651, 0.0054, 0.0827], ["S", "4e", 0, 0.4416, 0.25], ["O", "8f", 0.0011, 0.243, 0.3906], ["O", "8f", 0.0853, 0.3699, 0.7908], ["O", "8f", 0.248, 0.4899, 0.6239]], "relaxed_in": "r²SCAN", "starting_structure": "a guess, made by putting other elements into another crystal's structure, and relaxing or resizing it with learned potentials"}, "ground_state": {"method": "r²SCAN", "program": "our DFT code", "energy_above_hull_meV_per_atom": 0, "magnetic_order": "none"}, "notes_on_the_results": {"notes": ["The rest of the states lies in shells that aren't named, such as most elements' outer s, or in no orbital, as between the atoms. At the conduction-band bottom it is so large that the named shells are a poor description. Most metals' empty p shells aren't projected on, so their neighbours' counts and shares take in part of that weight."]}, "run_times": {"this_property": ["Our DFT code, r²SCAN single point with density of states (18 atoms, 108 k-points, 1,183-point k-mesh for the density of states): 68 s on 16 vCPUs (Intel Xeon)."]}}